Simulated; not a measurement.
{"formula": "CeReH9", "space_group": "P6_3/mmc", "property": "magnetic ground state among collinear orders", "method": {"name": "r²SCAN", "program": "dft", "known_error": "On compounds of Ce, Yb and the actinides in our tests, it told rightly whether a magnet has a net moment or is an antiferromagnet in 29 of 41, and gave moments to 30 of 43 that have no magnetic order. Its competing phases and elements may have used any of our builds. Put on one zero, their energies agreed within 0.13 meV per atom in nine of ten, but about one magnetic run in fifty ended in another state."}, "notes": ["The moments are spins alone, and a site's is that within a sphere whose radius is about 0.4 of its atom's shortest bond.", "The values with spin–orbit coupling rest on a further run, with no atom moved and the spins started along c. All the others leave it out. A small change in Ce's spin doesn't show that the coupling matters little.", "The polarisation is averaged over about 0.1 eV.", "r²SCAN leaves the 4f electron of trivalent Ce at the Fermi level, which can make an insulator a metal. A partly filled 4f shell has several states in r²SCAN, and a calculation can end in one that is up to 0.1 eV per atom above the lowest.", "r²SCAN can give a metal moments that are too large, or that the real one lacks, and can choose the wrong order.", "The moment on Ce is the spin alone, without the orbital moment, which opposes the spin and is usually larger."], "caution": "Some of these results are doubtful; see the notes after them.", "values": {"magnetic_order": "ferromagnetic", "kind_of_order_is_decided_in_this_method": true, "net_moment_μB_per_formula_unit": 1.92, "magnetisation_T": 0.24, "site_moments_μB": {"Ce": 1.28, "Re": 0.12}, "spin_polarisation_at_fermi_level_percent": 10, "with_spin_orbit": {"sizes_of_spin_moments_μB": {"Ce": 1.26}, "net_spin_moment_μB_per_formula_unit": 1.86}, "without_it_on_the_same_k_points": {"sizes_of_spin_moments_μB": {"Ce": 1.28}, "net_spin_moment_μB_per_formula_unit": 1.91}, "list_of_orders": [{"order": "parallel spins", "energy_meV_per_magnetic_atom": 0}, {"order": "spins opposed in none of the Ce–Ce pairs at 4.43 Å and 2/3 at 4.94 Å", "energy_meV_per_magnetic_atom": 12.1}, {"order": "spins opposed in half of the Ce–Ce pairs at 4.43 Å and none at 4.94 Å", "energy_meV_per_magnetic_atom": 28}, {"order": "spins opposed in half of the Ce–Ce pairs at 4.43 Å and 2/3 at 4.94 Å", "energy_meV_per_magnetic_atom": 33}, {"order": "spins opposed in all of the Ce–Ce pairs at 4.43 Å and none at 4.94 Å", "energy_meV_per_magnetic_atom": 50}]}, "structure": {"cell": {"a": 4.938, "c": 8.862}, "sites": [["Ce", "2a", 0, 0, 0], ["Re", "2c", "1/3", "2/3", 0.25], ["H", "6h", 0.1353, 0.2706, 0.25], ["H", "12k", 0.4751, 0.9502, 0.1141]], "relaxed_in": "r²SCAN", "starting_structure": "a guess, made by putting other elements into another crystal's structure, and relaxing or resizing it with learned potentials"}, "ground_state": {"method": "r²SCAN", "program": "dft", "energy_above_hull_meV_per_atom": 0}, "notes_on_the_results": {"notes": ["By their coarse meshes of k-points, the list's energies can be several meV off.", "This is the lowest state found from seven collinear starts. The list's distances and energies, per Ce, are from rougher runs with fewer k-points, on the structure relaxed from parallel spins. With the full k-points, and relaxed only where that promised a gain, the best other state lies 12.4 meV per Ce higher. The list leaves out further states, from +53 up.", "It isn't a half-metal: the majority spin has a gap of 0.08 eV, but the Fermi level lies 0.07 eV below it."]}}